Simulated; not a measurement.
{"series": "Adsorption of compounds of Ru on Ru(0001), with a full layer of H in fcc hollows", "what_changes": "the ligands", "about": "These values are gathered from the members' own records, and the series may have further members that aren't given here. A pair of members is compared in the methods that have both. The methods disagree on it if two put it in opposite orders, each by more than any stated margin, and it's otherwise too close to tell if one is within that margin. Signs are counted likewise. A percentage is null where the mean size is within the margin. Agreement between methods doesn't show that they're right.", "quantities": [{"quantity": "adsorption energy, in eV", "methods_and_checks": ["Plane-wave PAW DFT, with one adsorbate in a periodic slab's cell. A learned potential proposed the poses, r²SCAN+rVV10 relaxed the best, and the other functionals took its lowest structure, which they relaxed again on metals and left as it was elsewhere, so another form may be lower in them. Each value is for the lowest structure found in which the adsorbate stays whole, counted from the clean slab and the free adsorbate, and is negative for binding. A member that reacted in every start, or in effect in its lowest structure, is missing. Reactions weren't searched for and no barrier was calculated, so a member with no remark on a lower product may be only metastable too. Members can also differ in their cell, as each one's coverage shows, and unlike surfaces in their slab's thickness and in how fully they're ended."], "members": [{"member": "RuO4", "note": "1.0 per nm²; O bonded to the surface's Ru at 2.11 Å; the search also met a lower product of a reaction, at -2.22 eV in r²SCAN+rVV10; its class is unchecked against measurements", "r²SCAN+rVV10": -1.06, "rev-vdW-DF2": -0.71, "vdW-DF2": -0.64}, {"member": "RuCp2", "note": "1.0 per nm²; no bond to the surface; its class is unchecked against measurements", "r²SCAN+rVV10": -0.61, "rev-vdW-DF2": -0.51, "vdW-DF2": -0.52}, {"member": "Ru(chd)(CO)3", "note": "1.0 per nm²; no bond to the surface; its class is unchecked against measurements", "r²SCAN+rVV10": -0.68, "rev-vdW-DF2": -0.53, "vdW-DF2": -0.53}, {"member": "RuCpEt(CO)2", "note": "1.0 per nm²; no bond to the surface; its class is unchecked against measurements", "r²SCAN+rVV10": -0.72, "rev-vdW-DF2": -0.6, "vdW-DF2": -0.58}, {"member": "Ru(dmbd)(CO)3", "note": "1.0 per nm²; no bond to the surface; its class is unchecked against measurements", "r²SCAN+rVV10": -0.69, "rev-vdW-DF2": -0.56, "vdW-DF2": -0.53}, {"member": "Ru(C6H6)(chd)", "note": "1.0 per nm²; no bond to the surface; its class is unchecked against measurements", "r²SCAN+rVV10": -0.75, "rev-vdW-DF2": -0.6, "vdW-DF2": -0.59}, {"member": "Ru(EtCp)2", "note": "1.0 per nm²; no bond to the surface; its class is unchecked against measurements", "r²SCAN+rVV10": -0.96, "rev-vdW-DF2": -0.84, "vdW-DF2": -0.86}, {"member": "Ru(EtCp)(dmpd)", "note": "1.0 per nm²; no bond to the surface; its class is unchecked against measurements", "r²SCAN+rVV10": -0.98, "rev-vdW-DF2": -0.82, "vdW-DF2": -0.84}, {"member": "Ru(acac)3", "note": "0.6 per nm²; no bond to the surface; its class is unchecked against measurements", "r²SCAN+rVV10": -0.9, "rev-vdW-DF2": -0.74, "vdW-DF2": -0.7}], "agreement": {"margin": 0.05, "all methods": {"on_each_member's_sign": {"agree": 9, "disagree": 0}, "on_each_pair's_order": {"agree": 24, "disagree": 3, "too_close_to_tell": 9}}, "rev-vdW-DF2 against r²SCAN+rVV10": {"on_each_member's_sign": {"agree": 9, "disagree": 0}, "on_each_pair's_order": {"agree": 25, "disagree": 2, "too_close_to_tell": 9}, "mean_difference": 0.16, "mean_absolute_difference_as_percent_of_the_mean_size": 19.6, "mean_absolute_difference_in_changes_between_members_as_percent_of_their_mean_size": 35.7}, "vdW-DF2 against r²SCAN+rVV10": {"on_each_member's_sign": {"agree": 9, "disagree": 0}, "on_each_pair's_order": {"agree": 25, "disagree": 3, "too_close_to_tell": 8}, "mean_difference": 0.173, "mean_absolute_difference_as_percent_of_the_mean_size": 21.2, "mean_absolute_difference_in_changes_between_members_as_percent_of_their_mean_size": 49.1}}}]}